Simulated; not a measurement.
{"material": "amorphous Si₉₄Ti₆ oxide", "family": "silicate, aluminate and oxynitride glasses", "design": {"Al": 0, "Mg": 0, "Sr": 0, "La": 0, "Y": 0, "Sc": 0, "Ta": 0, "Ti": 6, "nitrogen": 0}, "nominal_atomic_percent": {"Si": 31.33, "Ti": 2.0, "O": 66.67}, "method": "One small cell of this glass, which a learned potential quenched from the melt. r²SCAN in the DFT code relaxed the atoms without spin, in a cell whose volume the potential had set, and HSE06 was run on the result. A gap lies between a cell's highest filled and lowest empty levels at Γ, so tail and defect states count. The formation energy is from the elements' crystals and O₂ and N₂ molecules, with no correction. The quench is many orders of magnitude faster than any real melt's, and the glass has no hydrogen or pores, so a deposited film may be denser or lighter. This composition may crystallise or unmix when it is really melted.", "check_against_measurements": "None of these values has been checked against measurements.", "atoms_in_the_cell": {"O": 54, "Si": 25, "Ti": 2}, "shows_crystalline_order": false, "formation_energy_ev_per_atom": -2.933, "r2scan_gap_ev": 4.605, "hse06_gap_ev": 5.976, "relaxation": {"converged": true, "steps": 8, "energy_change_ev": -0.082, "largest_force_left_ev_per_angstrom": 0.018}, "structure_from_the_learned_potential": {"cubic_cell_side_angstrom": 10.743, "positions_angstrom": {"O": [[6.292, 9.629, 8.672], [3.957, 9.337, 4.135], [0.874, 6.296, 8.019], [5.825, 2.685, 0.287], [0.192, 7.521, 5.717], [2.883, 3.224, 3.898], [2.319, 0.279, 0.031], [4.568, 0.94, 9.622], [4.62, 9.283, 6.763], [10.076, 4.16, 0.284], [0.566, 3.267, 2.755], [8.412, 8.972, 9.865], [7.617, 2.887, 6.841], [8.421, 3.441, 4.38], [1.282, 9.658, 4.695], [10.473, 8.102, 3.208], [2.401, 5.838, 5.932], [9.836, 4.272, 6.39], [1.072, 2.546, 5.793], [8.315, 3.467, 9.203], [2.268, 8.266, 7.01], [6.42, 2.934, 2.808], [6.779, 0.143, 0.18], [0.967, 3.696, 8.199], [8.843, 2.243, 2.188], [9.295, 9.593, 4.908], [5.589, 7.163, 4.691], [6.629, 7.574, 7.031], [3.202, 5.046, 8.282], [7.121, 10.083, 6.263], [2.358, 5.063, 2.081], [2.651, 2.483, 1.398], [5.033, 5.462, 6.522], [8.88, 7.557, 1.218], [8.616, 6.112, 9.796], [9.737, 5.587, 2.711], [6.722, 9.314, 3.842], [3.517, 3.336, 6.321], [1.64, 5.094, 10.323], [7.489, 5.435, 5.788], [0.738, 6.947, 1.162], [3.595, 9.129, 9.264], [6.493, 7.308, 10.685], [2.655, 0.091, 7.929], [7.7, 0.91, 4.214], [3.032, 0.891, 5.113], [8.021, 0.821, 8.774], [9.929, 1.961, 7.591], [4.541, 0.65, 1.462], [5.121, 7.938, 2.295], [2.303, 0.133, 2.688], [3.334, 6.888, 0.438], [5.289, 5.035, 1.526], [7.686, 4.408, 0.898]], "Si": [[3.55, 4.911, 6.707], [1.407, 6.966, 6.634], [10.678, 8.748, 4.653], [6.202, 6.408, 5.983], [3.246, 0.001, 9.478], [0.118, 3.121, 6.959], [8.105, 7.501, 10.545], [8.3, 4.039, 5.878], [3.275, 9.31, 7.645], [2.921, 0.892, 1.425], [2.134, 3.535, 2.522], [7.8, 2.286, 3.417], [7.452, 10.264, 9.569], [2.018, 6.029, 0.822], [6.259, 3.761, 1.41], [1.642, 5.041, 8.74], [2.622, 2.452, 5.295], [5.479, 1.112, 0.219], [5.315, 8.493, 3.786], [7.762, 10.141, 4.778], [8.672, 4.562, 10.316], [6.186, 9.132, 7.165], [8.42, 2.244, 8.13], [10.142, 7.027, 2.079], [2.668, 10.34, 4.184]], "Ti": [[9.771, 3.852, 2.059], [5.071, 6.78, 0.957]]}}, "structure_relaxed_by_dft": {"cubic_cell_side_angstrom": 10.743, "positions_angstrom": {"O": [[6.325, 9.632, 8.675], [3.949, 9.359, 4.13], [0.857, 6.345, 8.023], [5.86, 2.661, 0.285], [0.17, 7.575, 5.719], [2.865, 3.229, 3.891], [2.35, 0.281, 0.035], [4.599, 0.908, 9.624], [4.629, 9.286, 6.783], [10.064, 4.171, 0.32], [0.601, 3.16, 2.647], [8.432, 8.953, 9.904], [7.629, 2.89, 6.887], [8.353, 3.463, 4.406], [1.275, 9.688, 4.672], [10.52, 8.094, 3.189], [2.345, 5.845, 5.929], [9.819, 4.275, 6.384], [1.035, 2.552, 5.751], [8.346, 3.44, 9.248], [2.284, 8.272, 7.004], [6.377, 2.947, 2.818], [6.815, 0.132, 0.179], [0.997, 3.737, 8.137], [8.8, 2.264, 2.231], [9.278, 9.608, 4.832], [5.615, 7.23, 4.736], [6.586, 7.536, 7.11], [3.202, 5.127, 8.262], [7.131, 10.006, 6.238], [2.351, 5.055, 2.055], [2.771, 2.497, 1.381], [4.995, 5.449, 6.458], [8.871, 7.505, 1.253], [8.614, 6.101, 9.804], [9.804, 5.557, 2.745], [6.697, 9.355, 3.772], [3.457, 3.35, 6.33], [1.626, 5.088, 10.293], [7.474, 5.448, 5.828], [0.734, 6.939, 1.132], [3.612, 9.12, 9.276], [6.496, 7.284, 10.712], [2.67, 0.084, 7.953], [7.646, 0.934, 4.259], [3.014, 0.906, 5.114], [8.062, 0.803, 8.777], [9.957, 1.974, 7.604], [4.579, 0.615, 1.457], [5.084, 7.89, 2.32], [2.317, 0.172, 2.681], [3.335, 6.865, 0.408], [5.257, 5.016, 1.496], [7.673, 4.42, 0.914]], "Si": [[3.509, 4.931, 6.685], [1.378, 6.995, 6.628], [10.672, 8.771, 4.623], [6.187, 6.413, 6.011], [3.27, 10.729, 9.488], [0.116, 3.138, 6.938], [8.106, 7.478, 10.574], [8.276, 4.048, 5.91], [3.279, 9.301, 7.668], [2.972, 0.893, 1.414], [2.161, 3.517, 2.48], [7.75, 2.305, 3.442], [7.489, 10.251, 9.581], [2.012, 6.022, 0.796], [6.257, 3.754, 1.404], [1.644, 5.09, 8.715], [2.589, 2.466, 5.287], [5.51, 1.09, 0.214], [5.308, 8.51, 3.783], [7.736, 10.139, 4.745], [8.666, 4.562, 10.346], [6.186, 9.108, 7.184], [8.456, 2.239, 8.156], [10.162, 6.992, 2.086], [2.662, 10.367, 4.167]], "Ti": [[9.798, 3.829, 2.082], [5.058, 6.756, 0.961]]}}, "run_times": ["a learned potential's quench at 7 K/ps in LAMMPS, 4 melts to a run, 4 runs (399 atoms): 3,126 to 3,178 s each on 4 vCPUs (Intel Xeon).", "a learned potential's quench of 6 small cells in LAMMPS (81 atoms): 184 s on 4 vCPUs (AMD EPYC).", "r²SCAN relaxation, 6 runs (81 atoms): 21 to 57 s each on 16 vCPUs (AMD EPYC).", "r²SCAN single point, 6 runs (81 atoms): 6 to 12 s each on 16 vCPUs (AMD EPYC, Intel Xeon).", "HSE06 single point, 6 runs (81 atoms): 14 to 21 s each on 16 vCPUs (AMD EPYC)."]}